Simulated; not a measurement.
{"series": "Paramagnetic pairs with Ag on a site of Zn in wurtzite ZnO, at the charge +2", "what_changes": "its partner (a small v is a vacancy)", "about": "These values are gathered from the members' own records, and the series may have further members that aren't given here. A pair of members is compared in the methods that have both. The methods disagree on it if two put it in opposite orders, each by more than any stated margin, and it's otherwise too close to tell if one is within that margin. Signs are counted likewise. A percentage is null where the mean size is within the margin. Agreement between methods doesn't show that they're right.", "quantities": [{"quantity": "the principal hyperfine coupling of ¹⁷O, for the shell and along the axis where it's largest in HSE06, in MHz", "methods_and_checks": ["These are calculated by DFT in VASP, in HSE06, a dielectric-dependent PBE0, r²SCAN and PBEsol, all at HSE06's static structure, with no spin–orbit coupling. Even in the hybrids, a small isotropic part can be off by tens of per cent or more for that reason, as each record's tests on radicals show. Each cell has one k-point. For the same spin density a coupling goes as 1/S. Against measured couplings, HSE06's median error in size was 7% for nuclei other than transition-metal guests' own, which passed our check, and 39% for those, which missed it: d³ and d⁵ ions were too small, and the d⁷ and d⁸ ions of Co, Ni and Cu too large."], "members": [{"member": "N_O, S = 1", "note": "In PBEsol this coupling differs between the one k-point and a mesh by 17% of the larger.", "HSE06": -53.9, "DD-PBE0": -51.9, "PBEsol": -23.1}, {"member": "Si_Zn, S = 1/2", "HSE06": -132.0, "DD-PBE0": -130.0, "r²SCAN": -124.0, "PBEsol": -90.9}, {"member": "Sn_Zn, S = 1/2", "HSE06": -122.0, "DD-PBE0": -120.0, "r²SCAN": -117.0, "PBEsol": -85.5}, {"member": "v_O, S = 1/2", "HSE06": -143.0, "DD-PBE0": -140.0, "r²SCAN": -137.0, "PBEsol": -103.0}]}, {"quantity": "the principal hyperfine coupling of ⁶⁷Zn, for the shell and along the axis where it's largest in HSE06, in MHz", "methods_and_checks": ["These are calculated by DFT in VASP, in HSE06, a dielectric-dependent PBE0, r²SCAN and PBEsol, all at HSE06's static structure, with no spin–orbit coupling. Even in the hybrids, a small isotropic part can be off by tens of per cent or more for that reason, as each record's tests on radicals show. Each cell has one k-point. For the same spin density a coupling goes as 1/S. Against measured couplings, HSE06's median error in size was 7% for nuclei other than transition-metal guests' own, which passed our check, and 39% for those, which missed it: d³ and d⁵ ions were too small, and the d⁷ and d⁸ ions of Co, Ni and Cu too large."], "members": [{"member": "N_O, S = 1", "note": "In PBEsol this coupling differs between the one k-point and a mesh by 45% of the larger.", "HSE06": 14.4, "DD-PBE0": 14.6, "r²SCAN": 11.4, "PBEsol": 9.58}, {"member": "Si_Zn, S = 1/2", "HSE06": -9.61, "DD-PBE0": -9.54, "r²SCAN": -11.6, "PBEsol": -8.83}, {"member": "Sn_Zn, S = 1/2", "HSE06": -12.1, "DD-PBE0": -12.0, "r²SCAN": -14.3, "PBEsol": -10.9}, {"member": "v_O, S = 1/2", "note": "In PBEsol this coupling differs between the one k-point and a mesh by 14% of the larger.", "HSE06": -7.61, "DD-PBE0": -7.53, "r²SCAN": -9.49, "PBEsol": -6.32}], "agreement": {"margin": 1.0, "all methods": {"on_each_member's_sign": {"agree": 4, "disagree": 0}, "on_each_pair's_order": {"agree": 6, "disagree": 0}}, "DD-PBE0 against HSE06": {"on_each_member's_sign": {"agree": 4, "disagree": 0}, "on_each_pair's_order": {"agree": 6, "disagree": 0}, "mean_difference": 0.112, "mean_absolute_difference_as_percent_of_the_mean_size": 1.0, "mean_absolute_difference_in_changes_between_members_as_percent_of_their_mean_size": 0.5}, "r²SCAN against HSE06": {"on_each_member's_sign": {"agree": 4, "disagree": 0}, "on_each_pair's_order": {"agree": 6, "disagree": 0}, "mean_difference": -2.27, "mean_absolute_difference_as_percent_of_the_mean_size": 20.7, "mean_absolute_difference_in_changes_between_members_as_percent_of_their_mean_size": 4.4}, "PBEsol against HSE06": {"on_each_member's_sign": {"agree": 4, "disagree": 0}, "on_each_pair's_order": {"agree": 6, "disagree": 0}, "mean_difference": -0.388, "mean_absolute_difference_as_percent_of_the_mean_size": 18.5, "mean_absolute_difference_in_changes_between_members_as_percent_of_their_mean_size": 23.0}}}]}